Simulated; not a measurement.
{"formula": "Ca2YCu9", "space_group": "P6_3/mmc", "property": "plasma frequency and Fermi velocity", "method": {"name": "r²SCAN", "program": "The DFT code and BoltzTraP2 26.3.1", "known_error": "In our tests on 28 metals, its plasma frequencies missed the measured ones by 13% in the median and were mostly too high, most of all in the magnets Fe and FeSn, at 1.7 and 2.6 times the measured."}, "notes": ["BoltzTraP2 interpolated the bands from 15912 irreducible k-points. The sums over the Fermi surface are at 300 K, without spin–orbit coupling. The plasma frequency is Drude's, unscreened. All electrons are taken to have one mean free path λ, which isn't calculated. Correlations that make electrons heavier are left out."], "structure": {"cell": {"a": 5.086, "c": 16.814}, "sites": [["Ca", "4f", "1/3", "2/3", 0.0386], ["Y", "2c", "1/3", "2/3", 0.25], ["Cu", "2a", 0, 0, 0], ["Cu", "2b", 0, 0, 0.25], ["Cu", "2d", "1/3", "2/3", 0.75], ["Cu", "12k", 0.1661, 0.3322, 0.6298]], "relaxed_in": "r²SCAN", "starting_structure": "a guess, made by putting other elements into another crystal's structure, and relaxing or resizing it with learned potentials"}, "values": {"plasma_frequency_eV": 3.58, "rms_fermi_velocity_1e5_m_per_s": 3.96, "resistivity_times_mean_free_path_1e-16_ohm_m2": 17.2, "lowest_plasma_frequency_eV": 3.35, "highest_plasma_frequency_eV": 4.0, "resistivity_times_mean_free_path_along_best_axis_1e-16_ohm_m2": 14.2, "resistivity_times_mean_free_path_along_worst_axis_1e-16_ohm_m2": 19.2}, "ground_state": {"method": "r²SCAN", "program": "dft", "energy_above_hull_meV_per_atom": 23, "magnetic_order": "none"}, "notes_on_the_results": {"notes": ["The plasma frequency is 3.35 eV in the ab plane and 4.00 along c, with a root mean square of 3.58. On their own k-mesh, these sums have 0.49 states per eV and atom at the Fermi level.", "The resistivity times λ is 19.2 × 10⁻¹⁶ Ω m² in the ab plane and 14.2 along c, with a harmonic mean of 17.2."]}, "run_times": {"this_property": ["r²SCAN single point with band energies, 75 runs (24 atoms, 192 k-points): from 14 s (bands at 63 k-points) to 4.4 min (bands at 388 k-points) on 16 vCPUs, summing to 2.4 h.", "BoltzTraP2, band interpolation and Boltzmann transport, 6 runs (24 atoms, 17 bands): from 5 s (24 irreducible k-points) to 61 s (2,187 irreducible k-points) on 4 vCPUs (AMD EPYC), summing to 1.7 min.", "BoltzTraP2, band interpolation and Boltzmann transport, 2 runs (24 atoms, 17 bands): 4.0 min (5,772 irreducible k-points) and 34 min (15,912 irreducible k-points) on 32 vCPUs.", "Together these used 59 vCPU-hours."]}}